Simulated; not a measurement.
{"formula": "Sb2Po2S", "space_group": "R-3m", "property": "Bader charges", "method": {"name": "r²SCAN+rVV10, with Bader's analysis of the density", "program": "our DFT code", "known_error": "In our tests on over 100 crystals, our DFT code's and VASP's mean charges of an element differed by 0.01 e in the median, and by about 0.3 e at most, in perchlorates, where our DFT code's match a calculation with all the electrons."}, "notes": ["A Bader charge is not an oxidation state: in a salt it's usually smaller, and in an alloy it also counts how the atoms share the space.", "Our own script averages the atoms' charges, and gives any maximum of the density on a bond between two like atoms of a non-metal or metalloid to those atoms.", "Electrons between the atoms, as in an electride, count as an atom's unless the density has a maximum there.", "The values leave out spin–orbit coupling.", "The remaining notes are on the crystal's structure and ground state.", "Nearly all the compounds of Po from which the hull is built are copies of like elements' compounds, so a missing competing phase is likelier than usual."], "caution": "The crystal's structure or ground state is in some doubt; see the notes after the results.", "values": {"mean_charges_e": {"Sb": 0.68, "Po": -0.24, "S": -0.89}, "mean_basin_volumes_Å3": {"Sb": 24.9, "Po": 40.5, "S": 24.8}}, "structure": {"cell": {"a": 4.23, "c": 30.106}, "sites": [["Sb", "6c", 0, 0, 0.3873], ["Po", "6c", 0, 0, 0.2189], ["S", "3a", 0, 0, 0]], "relaxed_in": "r²SCAN+rVV10", "starting_structure": "a guess, made by putting other elements into another crystal's structure, with its cell estimated from like compounds, by learned potentials and a fit to DFT's volumes"}, "ground_state": {"method": "r²SCAN+rVV10", "program": "our DFT code", "energy_above_hull_meV_per_atom": 8, "magnetic_order": "none"}, "notes_on_the_results": {"notes": ["The remaining notes are on the crystal's structure and ground state.", "The ground state's bands, in r²SCAN+rVV10, touch or overlap only slightly, and that functional can close a real gap."]}, "run_times": {"this_property": ["Our DFT code, r²SCAN+rVV10 single point with Bader charges (5 atoms, 338 k-points): 22 s on 4 vCPUs (Intel Xeon)."]}}